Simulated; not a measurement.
{"material": "Fd-3m Ge(100) on R-3m KLaTe₂(01-12)", "family": "junctions of semiconductors and insulators", "design": {"substrate": "KLaTe2", "film": "Ge", "fit": 1}, "method": "One abrupt interface between two stoichiometric slabs in vacuum, at 0 K, with the film strained to the substrate. Indices are on the axes of each space group's standard setting. Each crystal was relaxed beforehand in r²SCAN+rVV10 in VASP. The learned potential PET-MAD ranked its faces and endings, and with D3 chose the arrangement, and but for magnetic metals and some other magnets set the film's thinning and inner displacements and each slab's far face, which DFT holds as they are. r²SCAN+rVV10 in our DFT code (PAW, 480 eV, dipole correction) relaxed up to 6 Å on each side of the interface, and the same atoms of each slab alone, for up to three pairs of endings. The values are those of the pair with the highest work of separation less the cost of its two cuts, which is the potential's less what the bare slabs gain in DFT. Band edges are those of the unstrained bulk crystals in HSE06, plus any spin–orbit shift from r²SCAN in VASP, lined up by the atoms' potentials in each slab's middle, and followed to the interface along any field there.", "check_against_measurements": {"summary": "The valence offsets were compared with published measurements on 103 pairs, whatever face was measured, and the conduction offsets on 40, many of them derived from measured gaps. They were 0.91 and 0.93 eV off (root mean square). Half of the valence offsets were within 0.38 eV, but 19 missed by over 1 eV, and the worst by 3.9 eV. Sorted afterwards, those with a face that is said to be made neutral by a partly filled plane, or with a warning of a field, did no better than predicting no change, and those with a gap of over 6 eV were about 1.2 eV off. The work and the dipole are unchecked. About a fifth of the library was added after this comparison: most of its magnets, ordered alloys and semimetals, every crystal of over 24 atoms, and those with Pr, Nd or a noble gas.", "properties": {"valence offset": {"bar": "missed, with a mean error in a change of 0.92 eV, against a bar of 0.35 and 1.76 for predicting no change", "least_change_taken_as_resolved": "0.95 eV"}, "conduction offset": {"bar": "missed, with a mean error in a change of 0.70 eV, against a bar of 0.35 and 1.42 for predicting no change", "least_change_taken_as_resolved": "0.95 eV"}}}, "known_limit": "Our DFT code often warns that a k-mesh, which is shifted off Γ, lacks the crystal's symmetry. For 107 bulk crystals with that warning, the HSE06 gaps were within 0.1 eV of VASP's. Its effect on the slabs is untested.", "warnings": ["Nothing tests how far the two crystals would react in time, or whether this interface could be grown. Other faces, endings or oxygen contents can give very different values."], "caution": "Some of these results are doubtful; see the notes after them.", "substrate": {"formula": "KLaTe2", "space_group": "R-3m", "lattice_lengths_A": [4.692, 4.692, 24.261], "face": "(01-12)", "cells_in_the_ending": 1, "outer_planes_before_relaxing": "Te, KLa at 1.8 Å (the cut goes through a plane of Te₂, and leaves it partly filled, with Te)", "on_the_relaxed_bare_face": "each element's outermost atom lies at a depth of 0.0 Å for Te, 1.7 Å for K and 1.8 Å for La", "hse06_gap_eV": 1.96, "r2scan_rvv10_gap_without_spin_orbit_coupling_eV": 1.93, "spin_orbit_coupling_included": true, "bare_ionisation_energy_eV": 5.99, "bare_electron_affinity_eV": 4.04}, "film": {"formula": "Ge", "space_group": "Fd-3m", "lattice_lengths_A": [5.658, 5.658, 5.658], "face": "(100)", "cells_in_the_ending": 1, "outer_planes_before_relaxing": "Ge, Ge at 1.4 Å, Ge at 2.8 Å", "note": "The lattice lengths are the unstrained crystal's, and the bare levels the strained film's.", "hse06_gap_eV": 0.67, "r2scan_rvv10_gap_without_spin_orbit_coupling_eV": 0.44, "spin_orbit_coupling_included": true, "bare_ionisation_energy_eV": 4.48, "bare_electron_affinity_eV": 3.81}, "fit": "5 cells of Ge(100) on 2 of KLaTe₂(01-12), with [031] along [01-1-1], in 80.0 Å² and 130 atoms; the film is strained by +4.9% and −4.7% in the plane and +0.2% along its normal", "values": {"valence_offset_eV": 1.46, "conduction_offset_eV": 0.17, "work_of_separation_J_per_m2": 1.01, "shortest_distance_across_A": 2.62, "interface_dipole_eV": -0.05, "alignment": "staggered (type II), with the lower conduction edge in KLaTe₂ and the higher valence edge in Ge"}, "standard_errors": {}, "definitions": {"valence_offset_eV": "The film's valence edge less the substrate's.", "conduction_offset_eV": "The film's conduction edge less the substrate's.", "work_of_separation_J_per_m2": "The energy to part the interface into two relaxed slabs, with the film still strained.", "shortest_distance_across_A": "The shortest distance between an atom of the substrate and one of the film.", "interface_dipole_eV": "How far joining raises the film's levels against the substrate's, from where a common vacuum level puts them."}, "search": ["the learned potential PET-MAD, with D3's dispersion, relaxed 32 placings, and has a work of separation of 0.99 J/m² for this one", "KLaTe₂ ends, before relaxing and in one cell of its face, in Te, KLa at 1.8 Å (the cut goes through a plane of Te₂, and leaves it partly filled, with Te)", "Ge ends, before relaxing and in one cell of its face, in Ge, Ge at 1.4 Å, Ge at 2.8 Å", "the far face of Ge, away from the interface, is capped with hydrogen, which the count of atoms includes"], "other_endings": [], "bonding": "shortest distance across 2.62 Å (Ge–Te, the film's atom first); contacts within 1.17 times their covalent radii and 0.7 Å of both atoms' shortest: Ge–Te 3.7 per nm² at 2.62–2.78 Å, Ge–La 2.5 per nm² at 3.18–3.51 Å, Ge–K 5.0 per nm² at 3.36–3.51 Å", "structure": {"cell_A": [[0.0, 8.529, 0.0], [-9.383, 0.0, 0.0], [0.0, 0.0, 56.0]], "symbols": "Te K La Te Te K La Te Te K La Te Te K La Te Te K La Te Te K La Te Te K La Te Te K La Te Te K La Te Te K La Te Ge Ge Ge Ge Ge Ge Ge Ge Ge Ge Ge Ge Ge Ge Ge Ge H H Ge Ge Ge Ge Ge Ge Ge Ge Ge Ge Ge Ge Ge Ge Ge Ge H H Ge Ge Ge Ge Ge Ge Ge Ge Ge Ge Ge Ge Ge Ge Ge Ge H H Ge Ge Ge Ge Ge Ge Ge Ge Ge Ge Ge Ge Ge Ge Ge Ge H H Ge Ge Ge Ge Ge Ge Ge Ge Ge Ge Ge Ge Ge Ge Ge Ge H H", "substrate_atoms": 40, "positions_from_the_learned_potential_A": [[-0.0, 0.28, 6.84], [-4.69, 3.29, 8.58], [-2.35, 7.9, 8.61], [-4.69, 6.37, 10.41], [-2.35, 1.76, 10.67], [-2.35, 4.66, 12.44], [-4.69, 0.39, 12.44], [-2.35, 7.66, 14.29], [-0.0, 2.94, 14.45], [-4.69, 5.95, 16.3], [-2.35, 1.68, 16.3], [-4.69, 0.43, 18.15], [-2.35, 4.23, 18.3], [-2.35, 7.24, 20.15], [-4.69, 2.97, 20.15], [-2.42, 1.56, 21.92], [-9.37, 5.49, 22.33], [-5.78, 8.25, 24.18], [-2.18, 3.82, 24.05], [-4.73, 2.57, 25.67], [-4.69, 0.28, 6.84], [-0.0, 3.29, 8.58], [-7.04, 7.9, 8.61], [-0.0, 6.37, 10.41], [-7.04, 1.76, 10.67], [-7.04, 4.66, 12.44], [0.0, 0.39, 12.44], [-7.04, 7.66, 14.29], [-4.69, 2.94, 14.45], [0.0, 5.95, 16.3], [-7.04, 1.68, 16.3], [-9.38, 0.43, 18.15], [-7.04, 4.23, 18.3], [-7.04, 7.24, 20.15], [0.0, 2.97, 20.15], [-7.03, 1.79, 21.89], [-4.52, 5.46, 22.43], [-1.39, 7.72, 24.57], [-6.99, 4.21, 24.05], [-9.05, 1.96, 25.01], [-6.63, 5.58, 48.2], [-8.5, 4.72, 46.86], [-7.57, 3.02, 45.4], [-5.69, 3.87, 44.03], [-6.63, 5.57, 42.57], [-4.76, 6.43, 41.19], [-3.82, 4.72, 39.73], [-5.7, 3.87, 38.36], [-6.63, 5.57, 36.89], [-8.51, 4.72, 35.52], [-7.57, 3.02, 34.06], [-5.7, 3.87, 32.68], [-6.57, 5.61, 31.24], [-8.51, 4.78, 29.98], [-7.66, 3.07, 28.52], [-5.92, 4.4, 27.36], [-6.28, 4.45, 49.16], [-6.99, 6.7, 49.15], [-2.87, 7.28, 48.2], [-4.75, 6.43, 46.86], [-3.81, 4.72, 45.4], [-1.94, 5.58, 44.03], [-2.88, 7.28, 42.57], [-1.0, 8.13, 41.19], [-0.07, 6.43, 39.73], [-1.94, 5.57, 38.36], [-2.88, 7.28, 36.89], [-4.76, 6.43, 35.52], [-3.82, 4.72, 34.06], [-1.94, 5.57, 32.68], [-2.8, 7.32, 31.21], [-4.68, 6.52, 29.86], [-3.71, 4.79, 28.47], [-1.69, 5.11, 26.93], [-2.52, 6.16, 49.16], [-3.24, 8.41, 49.15], [-4.75, 2.17, 48.2], [-6.63, 1.31, 46.86], [-5.69, 8.13, 45.4], [-3.82, 0.46, 44.03], [-4.76, 2.16, 42.57], [-2.88, 3.02, 41.19], [-1.94, 1.31, 39.73], [-3.82, 0.46, 38.36], [-4.76, 2.16, 36.89], [-6.63, 1.31, 35.52], [-5.7, 8.13, 34.06], [-3.82, 0.46, 32.68], [-4.85, 2.11, 31.22], [-6.68, 1.2, 29.74], [-5.7, 8.03, 28.2], [-3.74, 0.26, 26.81], [-4.4, 1.04, 49.16], [-5.11, 3.29, 49.15], [-1.0, 3.87, 48.2], [-2.87, 3.02, 46.86], [-1.94, 1.31, 45.4], [-0.06, 2.16, 44.03], [-1.0, 3.87, 42.57], [-8.51, 4.72, 41.19], [-7.57, 3.02, 39.73], [-0.07, 2.16, 38.36], [-1.0, 3.87, 36.89], [-2.88, 3.02, 35.52], [-1.94, 1.31, 34.06], [-0.07, 2.16, 32.68], [-1.04, 3.86, 31.24], [-2.96, 2.97, 29.91], [-2.08, 1.3, 28.38], [-0.48, 2.87, 27.31], [-0.65, 2.75, 49.16], [-1.36, 5.0, 49.15], [-8.51, 0.46, 48.2], [-1.0, 8.13, 46.86], [-0.06, 6.43, 45.4], [-7.57, 7.28, 44.03], [-8.51, 0.46, 42.57], [-6.63, 1.31, 41.19], [-5.7, 8.13, 39.73], [-7.57, 7.28, 38.36], [-8.51, 0.46, 36.89], [-1.0, 8.13, 35.52], [-0.07, 6.43, 34.06], [-7.57, 7.28, 32.68], [-8.53, 0.44, 31.19], [-0.94, 8.1, 29.7], [-9.31, 6.32, 28.25], [-7.25, 6.6, 26.7], [-8.15, 7.87, 49.16], [-8.87, 1.59, 49.15]], "relaxed_positions_A": [[-0.0, 0.28, 6.84], [-4.69, 3.29, 8.58], [-2.35, 7.9, 8.61], [-4.69, 6.37, 10.41], [-2.35, 1.76, 10.67], [-2.35, 4.66, 12.44], [-4.69, 0.39, 12.44], [-2.35, 7.66, 14.29], [0.0, 2.94, 14.45], [-4.69, 5.95, 16.3], [-2.35, 1.68, 16.3], [-4.69, 0.43, 18.15], [-2.35, 4.23, 18.3], [-2.35, 7.24, 20.15], [-4.69, 2.97, 20.15], [-2.41, 1.56, 21.89], [-9.38, 5.48, 22.3], [-5.78, 8.25, 24.17], [-2.17, 3.82, 24.06], [-4.76, 2.58, 25.66], [-4.69, 0.28, 6.84], [-0.0, 3.29, 8.58], [-7.04, 7.9, 8.61], [-0.0, 6.37, 10.41], [-7.04, 1.76, 10.67], [-7.04, 4.66, 12.44], [0.0, 0.39, 12.44], [-7.04, 7.66, 14.29], [-4.69, 2.94, 14.45], [0.0, 5.95, 16.3], [-7.04, 1.68, 16.3], [-9.38, 0.43, 18.15], [-7.04, 4.23, 18.3], [-7.04, 7.24, 20.15], [0.0, 2.97, 20.15], [-7.04, 1.79, 21.88], [-4.55, 5.45, 22.4], [-1.41, 7.71, 24.56], [-7.01, 4.24, 24.09], [-9.08, 1.97, 24.96], [-6.62, 5.57, 48.17], [-8.49, 4.72, 46.83], [-7.56, 3.01, 45.38], [-5.68, 3.86, 44.0], [-6.62, 5.57, 42.54], [-4.75, 6.42, 41.16], [-3.81, 4.72, 39.7], [-5.68, 3.86, 38.33], [-6.62, 5.57, 36.87], [-8.5, 4.71, 35.49], [-7.56, 3.01, 34.03], [-5.68, 3.86, 32.66], [-6.55, 5.61, 31.22], [-8.5, 4.77, 29.97], [-7.67, 3.05, 28.51], [-5.91, 4.38, 27.37], [-6.27, 4.45, 49.13], [-6.98, 6.7, 49.12], [-2.86, 7.28, 48.17], [-4.74, 6.42, 46.83], [-3.8, 4.71, 45.38], [-1.93, 5.57, 44.0], [-2.87, 7.27, 42.54], [-0.99, 8.13, 41.16], [-0.05, 6.42, 39.7], [-1.93, 5.57, 38.33], [-2.87, 7.27, 36.87], [-4.75, 6.42, 35.49], [-3.81, 4.72, 34.03], [-1.93, 5.57, 32.66], [-2.78, 7.32, 31.19], [-4.66, 6.51, 29.85], [-3.68, 4.79, 28.45], [-1.68, 5.12, 26.92], [-2.51, 6.15, 49.13], [-3.22, 8.4, 49.12], [-4.74, 2.16, 48.17], [-6.62, 1.3, 46.83], [-5.68, 8.13, 45.38], [-3.81, 0.45, 44.0], [-4.75, 2.16, 42.54], [-2.87, 3.01, 41.16], [-1.93, 1.3, 39.7], [-3.81, 0.45, 38.33], [-4.75, 2.16, 36.87], [-6.62, 1.3, 35.49], [-5.68, 8.13, 34.03], [-3.81, 0.45, 32.66], [-4.84, 2.1, 31.19], [-6.68, 1.19, 29.73], [-5.7, 8.02, 28.2], [-3.74, 0.26, 26.82], [-4.39, 1.04, 49.13], [-5.1, 3.28, 49.12], [-0.99, 3.87, 48.17], [-2.86, 3.01, 46.83], [-1.93, 1.3, 45.38], [-0.05, 2.16, 44.0], [-0.99, 3.86, 42.54], [-8.5, 4.71, 41.16], [-7.56, 3.01, 39.7], [-0.05, 2.16, 38.33], [-0.99, 3.86, 36.87], [-2.87, 3.01, 35.49], [-1.93, 1.3, 34.03], [-0.05, 2.16, 32.66], [-1.04, 3.85, 31.22], [-2.96, 2.96, 29.89], [-2.07, 1.29, 28.37], [-0.48, 2.86, 27.29], [-0.64, 2.74, 49.13], [-1.35, 4.99, 49.12], [-8.49, 0.46, 48.17], [-0.99, 8.13, 46.83], [-0.05, 6.42, 45.38], [-7.56, 7.27, 44.0], [-8.5, 0.45, 42.54], [-6.62, 1.3, 41.16], [-5.68, 8.13, 39.7], [-7.56, 7.27, 38.33], [-8.5, 0.45, 36.87], [-0.99, 8.13, 35.49], [-0.05, 6.42, 34.03], [-7.56, 7.27, 32.66], [-8.52, 0.43, 31.17], [-0.92, 8.09, 29.68], [-9.29, 6.31, 28.24], [-7.23, 6.58, 26.69], [-8.14, 7.86, 49.13], [-8.85, 1.58, 49.12]], "largest_force_eV_per_A": 0.073}, "notes_on_the_results": {"warnings": ["KLaTe₂'s bare levels, and so the dipole, are those of its partly filled plane, and may be far from a real surface's. So may the line-up, where the crystals hardly bond.", "Alone, the slab of Ge has states deep in its gap, as a face that isn't fully reconstructed does. Its bare levels, the dipole and the work may therefore be far from a real surface's, and so may the line-up where the crystals hardly bond.", "The joined cell has rearranged, moving an atom of K in KLaTe₂ by 1.7 Å, and another search could end elsewhere."]}, "run_times": ["structure search with the learned potential PET-MAD and D3 (130 atoms): 257 s on 16 vCPUs (AMD EPYC).", "r²SCAN+rVV10 potentials and edges of a bulk crystal in our DFT code, 2 runs (2 to 4 atoms): 3 to 5 s each on 16 vCPUs (AMD EPYC).", "HSE06 band edges of a bulk crystal in our DFT code, 2 runs (2 to 4 atoms): 4 to 9 s each on 16 vCPUs (AMD EPYC).", "r²SCAN+rVV10 relaxation of a slab in our DFT code, 3 runs (40 to 130 atoms): 22 to 218 s each on 16 vCPUs (AMD EPYC).", "r²SCAN+rVV10 single point of a slab in our DFT code, 3 runs (40 to 130 atoms): 33 to 142 s each on 16 vCPUs (AMD EPYC)."]}